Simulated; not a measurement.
{"subject": "Diffusion of S in place of Al, with one Al vacancy, along the Σ5 (310)[001] symmetric tilt boundary of RuAl (CsCl type)", "series": ["Vacancies, alone or with a guest, diffusing along the Σ5 (310)[001] symmetric tilt boundary of RuAl (CsCl type), in which the moving element changes", "Diffusion of S in place of Al, with one Al vacancy, along grain boundaries of RuAl (CsCl type), in which the boundary changes"], "method": "Plane-wave PAW r²SCAN, at a cutoff of 450 eV, with no spin–orbit coupling, zero-point energy, tunnelling or entropy. The periodic cell has 156 sites and one defect, 8.9 Å from its images. Its size is fixed, as are the atoms at its second boundary, 12.5 Å away. The perfect crystal's cell has 128 sites, and meshes that are about as dense. A learned potential proposed the defect's forms and the hops between them, some of several atoms at once, within about 4.5 Å of the boundary. An optimiser of ours then relaxed on r²SCAN's forces the forms that might be lowest, and the forms and saddles of the lowest routes, aiming at 0.03 eV/Å, on 4 k-points and with a Gaussian smearing of 0.25 eV. Those runs had no spin. It passed by those of the host's hops that the potential, corrected by the case's DFT results, put about 0.3 eV or more under their route's top. For some lesser hop it found only a path that stays under the route's top, and no saddle. Hops in which atoms pass from site to site in a ring round the cell, or that take an antisite about half its width from the rest of the defect, were left out. Each relaxed hop was traced from end to end, in steps that move no atom by more than about 1 Å, so a short one may have no points but its ends and its top. No frequencies were calculated. Each energy is a single point on 26 k-points, with a search for lower electronic states, extrapolated from a smearing of 0.15 eV. There the program solves a few k-points and interpolates to the rest, and the search's trials take a coarser mesh. The other methods are such single points on r²SCAN's deciding structures, on 26 k-points, scaled to their own volume of RuAl: PBEsol (360 eV, lengths × 0.9975) and RPBE (360 eV, lengths × 1.0131). Lengths, charges and moments are r²SCAN's. A route is a chain of hops that carries S on without end, at least partly along the named direction, and its migration barrier is its highest point over that defect's lowest form. A guest and its vacancy or extra atom travel together, within about half the cell's width, so routes on which they part are left out. Of the host's atoms only Al was sent from site to site, so forms and routes with antisites weren't sought, though any that turned up count. They could raise or lower the barrier. Each migration barrier counts from the lowest state in its own cell, so where the boundary binds the mover it can have a higher one than the crystal and still carry more.", "known_errors": "In random cases without a gap, a second search, twice as hard and on another potential, changed the easiest direction's value by 0.03 eV on average (2% of the mean value), and by over 0.1 eV in 4 of 32, and the other direction's by 0.02 eV on average (1% of the mean value), and by over 0.1 eV in 3 of 32. In tests, mostly of metals' grain boundaries, a new search in a cell of about twice the area changed the easiest direction's value by 0.15 eV on average (8% of the mean value), and by over 0.1 eV in 7 of 12, and the other direction's by 0.13 eV on average (6% of the mean value), and by over 0.1 eV in 3 of 11. One ordered boundary or interface at 0 K isn't a real one, which is more disordered and has many routes. ", "lab_check": "Too few measurements could be compared to pass or fail our migration barriers in conducting compounds. The mean error of r²SCAN was 1.56 eV for 3 loosely measured activation energies of guests in films of TiN (205% of their size, with all of ours too high). Such measurements disagree widely, and a film may have open gaps between its grains.", "clean_boundary": {"method": "r²SCAN", "crystal": "CsCl type", "sigma": 5, "disorientation_deg": 36.87, "energy_J_m2": 1.424, "excess_volume_A": 0.25, "work_of_separation_J_m2": 3.66, "roomiest_hole_radius_A": 2.05, "roomiest_hole_radius_in_the_bulk_A": 1.67, "repeat_in_coincidence_cells": 1, "found_by": "A search of 759 trials on interatomic potentials, ranked by the learned PET-MAD, varied the grains' slide, the boundary's number of atoms and its repeat, at the crystal's composition. r²SCAN relaxed the lowest candidates, and this is the lowest of those that ended soundly, or the simplest that ties with it."}, "doubts": ["At the boundary a lone Al vacancy's lowest form has antisites in r²SCAN. Those weren't sought systematically beside the guest, so the pair may be only metastable, and its values don't compare with that vacancy's.", "Some of these results are doubtful; see the notes after them."], "in_the_perfect_crystal": [{"defect": "S in place of Al, with one Al vacancy", "searched": {"PET-MAD": {"starts": 20, "forms": 6, "paths": 9}, "r²SCAN": {"forms": 3, "paths": 2}}, "forms": [{"form": "A", "S": {"neighbours_A": {"Ru": [2.32, 2.35, 2.4, 2.41, 2.44, 2.45]}, "next_atom_beyond_those_A": 2.76, "Voronoi_volume_A3": 13.4, "from_the_nearest_Al_site_A": 0.24, "Bader_charge_e": -0.62, "moment_muB": -0.0}, "antisites": ["Ru on Al, 2.6 Å from the empty site"], "element_of_the_empty_site": "Ru", "emptiest_Al_site_before_it_was_emptied": {"neighbours_A": {"Ru": [2.58, 2.58, 2.58, 2.58, 2.58, 2.58, 2.58, 2.58], "Al": [2.98, 2.98, 2.98, 2.98, 2.98, 2.98]}, "next_atom_beyond_those_A": 4.22, "Voronoi_volume_A3": 13.3}, "nearest_atom_to_that_site_now_A": 0.25, "S_to_that_A": 4.45, "host_atoms_well_off_their_sites": 1, "over_the_lowest_form_eV": {"r²SCAN": 0.0}}, {"form": "B", "S": {"neighbours_A": {"Ru": [2.41, 2.41, 2.41, 2.42, 2.49, 2.5, 2.5, 2.5]}, "next_atom_beyond_those_A": 3.1, "Voronoi_volume_A3": 12.2, "from_the_nearest_Al_site_A": 0.06, "Bader_charge_e": -0.6, "moment_muB": -0.0}, "emptiest_Al_site_before_it_was_emptied": {"neighbours_A": {"Ru": [2.58, 2.58, 2.58, 2.58, 2.58, 2.58, 2.58, 2.58], "Al": [2.98, 2.98, 2.98, 2.98, 2.98, 2.98]}, "next_atom_beyond_those_A": 4.22, "Voronoi_volume_A3": 13.3}, "nearest_atom_to_that_site_now_A": 2.48, "S_to_that_A": 2.92, "over_the_lowest_form_eV": {"r²SCAN": 0.61}}, {"form": "C", "S": {"neighbours_A": {"Ru": [2.44, 2.44, 2.46, 2.46, 2.46, 2.47, 2.51, 2.51], "Al": [3.07, 3.07, 3.09, 3.09, 3.13, 3.13]}, "next_atom_beyond_those_A": 4.16, "Voronoi_volume_A3": 12.2, "from_the_nearest_Al_site_A": 0.04, "Bader_charge_e": -0.6, "moment_muB": -0.0}, "emptiest_Al_site_before_it_was_emptied": {"neighbours_A": {"Ru": [2.58, 2.58, 2.58, 2.58, 2.58, 2.58, 2.58, 2.58], "Al": [2.98, 2.98, 2.98, 2.98, 2.98, 2.98]}, "next_atom_beyond_those_A": 4.22, "Voronoi_volume_A3": 13.3}, "nearest_atom_to_that_site_now_A": 2.47, "S_to_that_A": 4.26, "over_the_lowest_form_eV": {"r²SCAN": 1.19}}], "main_hops": [{"hop": 1, "between_forms": ["B", "B"], "atoms_that_move_A": [["S", 2.86]], "S_at_the_top": {"neighbours_A": {"Ru": [2.13, 2.13, 2.13, 2.13]}, "next_atom_beyond_those_A": 3.38, "Voronoi_volume_A3": 15.2, "Bader_charge_e": -0.32, "moment_muB": -0.0}, "top_over_its_two_ends_eV": {"r²SCAN": [0.98, 0.98]}, "top_over_the_lowest_form_eV": {"r²SCAN": 1.59}}, {"hop": 2, "between_forms": ["B", "C"], "atoms_that_move_A": [["Al", 3.01]], "Al_at_the_top": {"neighbours_A": {"Ru": [2.3, 2.3, 2.34, 2.34]}, "next_atom_beyond_those_A": 3.25, "Voronoi_volume_A3": 16.9, "Bader_charge_e": 1.98, "moment_muB": 0.0}, "top_over_its_two_ends_eV": {"r²SCAN": [2.81, 2.23]}, "top_over_the_lowest_form_eV": {"r²SCAN": 3.42}}], "lowest_route_in_any_direction": {"hops_in_a_repeat": 5, "repeat_A": 2.98, "highest_hop": 2, "migration_barrier_eV": {"r²SCAN": 3.42, "PBEsol": 3.2, "RPBE": 2.96}}}], "at_the_boundary": [{"defect": "S in place of Al, with one Al vacancy", "searched": {"PET-MAD": {"starts": 141, "forms": 142, "paths": 241}, "r²SCAN": {"forms": 21, "paths": 10, "further_tops_looked_at": 3}}, "forms": [{"form": "A", "S": {"height_A": 0.79, "neighbours_A": {"Ru": [2.26, 2.31, 2.36, 2.36], "Al": [2.48, 2.66, 2.71, 2.95]}, "next_atom_beyond_those_A": 3.33, "Voronoi_volume_A3": 14.5, "from_the_nearest_Al_site_A": 0.41, "Bader_charge_e": -0.94}, "emptiest_Al_site_before_it_was_emptied": {"height_A": 0.56, "neighbours_A": {"Ru": [2.46, 2.46, 2.59, 2.59, 3.17, 3.17], "Al": [2.65, 2.72, 2.76, 2.85, 2.98, 2.98]}, "next_atom_beyond_those_A": 3.63, "Voronoi_volume_A3": 15.2}, "nearest_atom_to_that_site_now_A": 2.33, "S_to_that_A": 2.94, "over_the_lowest_form_eV": {"r²SCAN": 0.0}}, {"form": "B", "S": {"height_A": 0.82, "neighbours_A": {"Ru": [2.27, 2.27, 2.37, 2.37], "Al": [2.42, 2.63, 2.8]}, "next_atom_beyond_those_A": 2.97, "Voronoi_volume_A3": 14.9, "from_the_nearest_Al_site_A": 0.47, "Bader_charge_e": -0.96}, "emptiest_Al_site_before_it_was_emptied": {"height_A": 0.56, "neighbours_A": {"Ru": [2.46, 2.46, 2.59, 2.59, 3.17, 3.17], "Al": [2.65, 2.72, 2.76, 2.85, 2.98, 2.98]}, "next_atom_beyond_those_A": 3.63, "Voronoi_volume_A3": 15.2}, "nearest_atom_to_that_site_now_A": 1.55, "S_to_that_A": 3.02, "host_atoms_well_off_their_sites": 1, "over_the_lowest_form_eV": {"r²SCAN": 0.04}}, {"form": "C", "S": {"height_A": 1.49, "neighbours_A": {"Ru": [2.28, 2.32, 2.32, 2.38, 2.42, 2.5, 2.55]}, "next_atom_beyond_those_A": 2.85, "Voronoi_volume_A3": 11.9, "from_the_nearest_Al_site_A": 0.04, "Bader_charge_e": -0.64}, "emptiest_Al_site_before_it_was_emptied": {"height_A": 0.56, "neighbours_A": {"Ru": [2.46, 2.46, 2.59, 2.59, 3.17, 3.17], "Al": [2.65, 2.72, 2.76, 2.85, 2.98, 2.98]}, "next_atom_beyond_those_A": 3.63, "Voronoi_volume_A3": 15.2}, "nearest_atom_to_that_site_now_A": 2.41, "S_to_that_A": 4.04, "over_the_lowest_form_eV": {"r²SCAN": 0.73}}, {"form": "D", "S": {"height_A": 1.61, "neighbours_A": {"Ru": [2.22, 2.24, 2.3, 2.3, 2.4, 2.56, 2.69], "Al": [2.78, 2.85]}, "next_atom_beyond_those_A": 3.18, "Voronoi_volume_A3": 11.7, "from_the_nearest_Al_site_A": 0.15, "Bader_charge_e": -0.64}, "emptiest_Al_site_before_it_was_emptied": {"height_A": 1.51, "neighbours_A": {"Ru": [2.41, 2.45, 2.45, 2.52, 2.52, 2.59, 2.59], "Al": [2.76, 2.79, 2.98, 2.98]}, "next_atom_beyond_those_A": 3.3, "Voronoi_volume_A3": 13.0}, "nearest_atom_to_that_site_now_A": 2.09, "S_to_that_A": 2.9, "over_the_lowest_form_eV": {"r²SCAN": 0.82}}, {"form": "E", "S": {"height_A": 0.78, "neighbours_A": {"Ru": [2.3, 2.3, 2.33, 2.36]}, "next_atom_beyond_those_A": 2.63, "Voronoi_volume_A3": 13.8, "from_the_nearest_Al_site_A": 0.3, "Bader_charge_e": -0.86}, "emptiest_Al_site_before_it_was_emptied": {"height_A": 1.51, "neighbours_A": {"Ru": [2.41, 2.45, 2.45, 2.52, 2.52, 2.59, 2.59], "Al": [2.76, 2.79, 2.98, 2.98]}, "next_atom_beyond_those_A": 3.3, "Voronoi_volume_A3": 13.0}, "nearest_atom_to_that_site_now_A": 2.26, "S_to_that_A": 4.13, "over_the_lowest_form_eV": {"r²SCAN": 1.39}}, {"form": "F", "S": {"height_A": 1.12, "neighbours_A": {"Ru": [2.17, 2.17, 2.26, 2.26, 2.29]}, "next_atom_beyond_those_A": 3.37, "Voronoi_volume_A3": 13.7, "from_the_nearest_Al_site_A": 1.63, "Bader_charge_e": -0.49}, "emptiest_Al_site_before_it_was_emptied": {"height_A": 1.51, "neighbours_A": {"Ru": [2.41, 2.45, 2.45, 2.52, 2.52, 2.59, 2.59], "Al": [2.76, 2.79, 2.98, 2.98]}, "next_atom_beyond_those_A": 3.3, "Voronoi_volume_A3": 13.0}, "nearest_atom_to_that_site_now_A": 1.63, "S_to_that_A": 1.63, "over_the_lowest_form_eV": {"r²SCAN": 1.58}}, {"form": "G", "S": {"height_A": 1.51, "neighbours_A": {"Ru": [2.25, 2.3, 2.32, 2.42, 2.43, 2.47, 2.52]}, "next_atom_beyond_those_A": 2.86, "Voronoi_volume_A3": 11.8, "from_the_nearest_Al_site_A": 0.07, "Bader_charge_e": -0.64}, "emptiest_Al_site_before_it_was_emptied": {"height_A": 2.5, "neighbours_A": {"Ru": [2.44, 2.48, 2.48, 2.55, 2.55, 2.61, 2.61], "Al": [2.76, 2.82, 2.98, 2.98]}, "next_atom_beyond_those_A": 3.3, "Voronoi_volume_A3": 13.3}, "nearest_atom_to_that_site_now_A": 1.94, "S_to_that_A": 4.38, "over_the_lowest_form_eV": {"r²SCAN": 1.93}}], "main_hops": [{"hop": 1, "between_forms": ["F", "D"], "atoms_that_move_A": [["S", 1.56]], "S_at_the_top": {"height_A": 1.35, "neighbours_A": {"Ru": [2.16, 2.17, 2.17, 2.2]}, "next_atom_beyond_those_A": 2.81, "Voronoi_volume_A3": 13.2, "Bader_charge_e": -0.49}, "top_over_its_two_ends_eV": {"r²SCAN": [0.14, 0.9]}, "top_over_the_lowest_form_eV": {"r²SCAN": 1.73}}, {"hop": 2, "between_forms": ["D", "C"], "atoms_that_move_A": [["Al", 2.53]], "Al_at_the_top": {"height_A": 0.71, "neighbours_A": {"Ru": [2.32, 2.36, 2.4, 2.44], "Al": [2.69]}, "next_atom_beyond_those_A": 3.06, "Voronoi_volume_A3": 16.7, "Bader_charge_e": 1.86}, "top_over_its_two_ends_eV": {"r²SCAN": [0.93, 1.02]}, "top_over_the_lowest_form_eV": {"r²SCAN": 1.75}}, {"hop": 3, "between_forms": ["E", "C"], "atoms_that_move_A": [["S", 4.12]], "S_at_the_top": {"height_A": 0.34, "neighbours_A": {"Ru": [2.12, 2.14], "Al": [2.17]}, "next_atom_beyond_those_A": 2.51, "Voronoi_volume_A3": 15.4, "Bader_charge_e": -1.27}, "top": "A saddle that converged only to 0.12 eV/Å.", "top_over_its_two_ends_eV": {"r²SCAN": [2.59, 3.26]}, "top_over_the_lowest_form_eV": {"r²SCAN": 3.98}}, {"hop": 4, "between_forms": ["one that isn't listed", "one that isn't listed"], "atoms_that_move_A": [["Al", 2.6]], "Al_at_the_top": {"height_A": 2.66, "neighbours_A": {"Ru": [2.37, 2.38, 2.42, 2.43]}, "next_atom_beyond_those_A": 3.14, "Voronoi_volume_A3": 17.1, "Bader_charge_e": 1.9}, "top_over_the_lowest_form_eV": {"r²SCAN": 4.08}}, {"hop": 5, "between_forms": ["G", "D"], "atoms_that_move_A": [["Al", 3.17], ["Ru", 0.87]], "Al_at_the_top": {"height_A": 1.65, "neighbours_A": {"Ru": [2.28, 2.31, 2.55, 2.64, 2.75], "Al": [2.62]}, "next_atom_beyond_those_A": 3.04, "Voronoi_volume_A3": 16.6, "Bader_charge_e": 1.88}, "top_over_its_two_ends_eV": {"r²SCAN": [2.23, 3.34]}, "top_over_the_lowest_form_eV": {"r²SCAN": 4.17}}], "lowest_route_along_[001]": {"hops_in_a_repeat": 6, "repeat_A": {"[001]": 2.98, "[1-30]": 0.0}, "highest_hop": 2, "migration_barrier_eV": {"r²SCAN": 1.75, "PBEsol": 1.82, "RPBE": 1.71}}, "lowest_route_along_[1-30]": {"hops_in_a_repeat": 16, "repeat_A": {"[001]": 0.0, "[1-30]": 9.43}, "highest_hop": 5, "migration_barrier_eV": {"r²SCAN": 4.17, "PBEsol": 4.06, "RPBE": 3.8}}}], "result": {"in the perfect crystal": {"migration_barrier_eV": {"r²SCAN": 3.42, "PBEsol": 3.2, "RPBE": 2.96}}, "along [001]": {"migration_barrier_eV": {"r²SCAN": 1.75, "PBEsol": 1.82, "RPBE": 1.71}}, "along [1-30]": {"migration_barrier_eV": {"r²SCAN": 4.17, "PBEsol": 4.06, "RPBE": 3.8}}, "segregation_energy_eV_negative_if_bound": {"r²SCAN": -2.14, "PBEsol": -2.3, "RPBE": -2.27}, "easiest_top_over_the_lowest_state_in_the_perfect_crystal_eV": {"r²SCAN": -0.39, "PBEsol": -0.48, "RPBE": -0.56}, "easiest_direction_less_the_perfect_crystal_eV": {"r²SCAN": -1.67, "PBEsol": -1.37, "RPBE": -1.26}, "agreement": "The methods agree on the sign. In r²SCAN, PBEsol and RPBE the migration barrier is lower along the boundary. They span 0.41 eV, or 25% of the largest.", "with_the_segregation_energy_counted": {"about": "That difference plus the segregation energy is the change in the activation energy of the flux that this defect carries, while it's dilute and in equilibrium with the perfect crystal. A strongly bound one soon fills its sites, and then gains less. Another defect may carry more.", "easiest_direction_less_the_perfect_crystal_eV": {"r²SCAN": -3.81, "PBEsol": -3.67, "RPBE": -3.53}, "agreement": "The methods agree on the sign. In r²SCAN, PBEsol and RPBE that flux has a lower activation energy along the boundary. They span 0.28 eV, or 7% of the largest."}, "log10_rates": {"about": "The common logarithm of (kT/h) exp(−E/kT), per second, with that migration barrier as E. The prefactor is assumed, and entropies and correlation are left out, so it may be off by a few powers of ten. It's for a defect that is already there.", "at_100_C": {"easiest direction": {"r²SCAN": -10.7, "PBEsol": -11.7, "RPBE": -10.2, "spread": 1.5}, "perfect crystal": {"r²SCAN": -33.3, "PBEsol": -30.3, "RPBE": -27.1, "spread": 6.2}}, "at_400_C": {"easiest direction": {"r²SCAN": 0.0, "PBEsol": -0.5, "RPBE": 0.3, "spread": 0.8}, "perfect crystal": {"r²SCAN": -12.5, "PBEsol": -10.8, "RPBE": -9.0, "spread": 3.5}}}}, "structures": {"of": "S in place of Al, with one Al vacancy, at the boundary, relaxed in r²SCAN", "cell_A": [[8.9491, 0.0, 0.0], [0.0, 9.4332, 0.0], [0.0, 0.0, 25.0331]], "boundary_at_z_A": 12.52, "symbols": "Ru Ru Ru Ru Ru Ru Ru Ru Ru Ru Ru Ru Al Al Al Al Al Al Al Al Al Al Al Al Ru Ru Ru Ru Ru Ru Ru Ru Ru Ru Ru Ru Ru Ru Ru Ru Ru Ru Ru Ru Ru Ru Ru Ru Ru Ru Ru Ru Ru Ru Ru Ru Ru Ru Ru Ru Ru Ru Ru Ru Ru Ru Ru Ru Ru Ru Ru Ru Ru Ru Ru Ru Ru Ru Ru Ru Ru Ru Ru Ru Ru Ru Ru Ru Ru Ru Al Al Al Al Al Al Al Al Al Al Al Al Al Al Al Al Al Al Al Al Al Al Al Al Al Al Al Al Al Al Al Al Al Al Al Al Al Al Al Al Al Al Al Al Al Al Al Al Al Al Al Al Al Al Al Al Al Al Al Al Al Al Al Al S", "lowest_form_A": [[1.49, 8.68, 0.61], [1.49, 5.92, 1.69], [1.49, 3.82, 23.87], [0.0, 6.54, 24.73], [4.47, 8.68, 0.61], [4.47, 5.92, 1.69], [4.47, 3.82, 23.87], [2.98, 6.54, 24.73], [7.46, 8.68, 0.61], [7.46, 5.92, 1.69], [7.46, 3.82, 23.87], [5.97, 6.54, 24.73], [0.0, 4.1, 0.86], [0.0, 0.98, 1.96], [0.0, 8.63, 23.53], [0.0, 1.79, 24.47], [2.98, 4.1, 0.86], [2.98, 0.98, 1.96], [2.98, 8.63, 23.53], [2.98, 1.79, 24.47], [5.97, 4.1, 0.86], [5.97, 0.98, 1.96], [5.97, 8.63, 23.53], [5.97, 1.79, 24.47], [1.49, 2.95, 2.54], [1.49, 0.09, 3.69], [1.49, 6.7, 4.49], [1.48, 3.84, 5.49], [1.48, 0.99, 6.45], [1.5, 7.59, 7.42], [1.49, 4.76, 8.21], [1.49, 1.9, 9.39], [1.49, 8.35, 10.31], [1.46, 5.46, 11.29], [0.01, 2.98, 12.22], [1.51, 1.0, 13.21], [1.52, 3.68, 14.17], [1.51, 6.56, 15.15], [1.49, 9.37, 16.1], [1.5, 2.79, 16.99], [1.5, 5.61, 18.02], [1.5, 8.44, 18.94], [1.5, 1.84, 19.9], [1.5, 4.63, 20.76], [1.49, 7.46, 21.86], [1.49, 0.96, 22.69], [4.47, 2.95, 2.55], [4.47, 0.09, 3.69], [4.47, 6.7, 4.49], [4.47, 3.84, 5.49], [4.47, 1.0, 6.44], [4.47, 7.58, 7.42], [4.48, 4.78, 8.21], [4.47, 1.92, 9.38], [4.41, 8.44, 10.16], [4.48, 5.46, 11.32], [3.0, 2.98, 12.2], [4.49, 0.93, 13.19], [4.46, 3.67, 14.17], [4.5, 6.57, 15.07], [4.46, 9.39, 16.13], [4.48, 2.78, 17.0], [4.48, 5.62, 18.01], [4.48, 8.44, 18.94], [4.48, 1.83, 19.9], [4.48, 4.63, 20.76], [4.48, 7.47, 21.86], [4.48, 0.96, 22.7], [7.46, 2.95, 2.55], [7.46, 0.09, 3.69], [7.46, 6.7, 4.49], [7.46, 3.84, 5.49], [7.46, 0.99, 6.46], [7.44, 7.6, 7.43], [7.45, 4.77, 8.21], [7.46, 1.89, 9.4], [7.48, 8.37, 10.35], [7.46, 5.59, 11.31], [5.96, 2.97, 12.19], [7.45, 0.95, 13.19], [7.48, 3.63, 14.19], [7.46, 6.56, 15.15], [7.5, 9.39, 16.13], [7.47, 2.78, 17.0], [7.46, 5.62, 18.02], [7.47, 8.44, 18.94], [7.46, 1.83, 19.9], [7.46, 4.63, 20.76], [7.46, 7.47, 21.86], [7.46, 0.96, 22.69], [0.0, 7.74, 2.64], [-0.0, 4.8, 3.62], [-0.01, 2.0, 4.55], [-0.0, 8.52, 5.56], [-0.0, 5.77, 6.36], [-0.01, 2.82, 7.4], [0.01, 0.02, 8.39], [-0.01, 6.55, 9.18], [-0.03, 3.88, 9.97], [0.03, 0.77, 11.13], [0.0, 5.53, 13.44], [0.02, 8.45, 14.19], [0.02, 1.79, 15.15], [0.01, 4.69, 16.15], [0.01, 7.49, 17.06], [0.02, 0.91, 18.01], [0.0, 3.68, 18.89], [0.0, 6.58, 19.91], [0.01, 9.35, 20.81], [0.0, 2.84, 21.8], [0.0, 5.5, 22.53], [2.98, 7.74, 2.64], [2.98, 4.79, 3.63], [2.98, 2.0, 4.55], [2.98, 8.52, 5.55], [2.98, 5.76, 6.36], [2.98, 2.83, 7.39], [2.96, 0.08, 8.31], [2.98, 6.53, 9.34], [2.99, 3.86, 9.94], [2.97, 0.73, 11.14], [2.96, 5.62, 13.32], [2.98, 8.48, 14.24], [2.99, 1.8, 15.16], [3.0, 4.7, 16.13], [3.0, 7.49, 17.05], [2.98, 0.91, 18.0], [2.99, 3.68, 18.88], [2.99, 6.58, 19.91], [2.99, 9.35, 20.82], [2.99, 2.84, 21.8], [2.99, 5.5, 22.53], [5.96, 7.74, 2.64], [5.97, 4.79, 3.62], [5.97, 2.0, 4.55], [5.96, 8.53, 5.55], [5.96, 5.77, 6.36], [5.96, 2.82, 7.4], [5.96, 0.05, 8.35], [5.95, 6.57, 9.3], [5.97, 3.88, 9.96], [5.94, 0.75, 11.09], [5.71, 7.57, 11.97], [6.01, 5.43, 13.4], [6.0, 8.54, 14.42], [5.96, 1.79, 15.16], [5.97, 4.69, 16.14], [5.97, 7.5, 17.06], [5.97, 0.9, 18.0], [5.97, 3.68, 18.88], [5.97, 6.58, 19.9], [5.97, 9.35, 20.82], [5.97, 2.83, 21.8], [5.97, 5.5, 22.53], [0.07, 7.32, 11.72]], "top_of_the_easiest_route_A": [[1.49, 8.68, 0.61], [1.49, 5.92, 1.69], [1.49, 3.82, 23.87], [0.0, 6.54, 24.73], [4.47, 8.68, 0.61], [4.47, 5.92, 1.69], [4.47, 3.82, 23.87], [2.98, 6.54, 24.73], [7.46, 8.68, 0.61], [7.46, 5.92, 1.69], [7.46, 3.82, 23.87], [5.97, 6.54, 24.73], [0.0, 4.1, 0.86], [0.0, 0.98, 1.96], [0.0, 8.63, 23.53], [0.0, 1.79, 24.47], [2.98, 4.1, 0.86], [2.98, 0.98, 1.96], [2.98, 8.63, 23.53], [2.98, 1.79, 24.47], [5.97, 4.1, 0.86], [5.97, 0.98, 1.96], [5.97, 8.63, 23.53], [5.97, 1.79, 24.47], [1.49, 2.97, 2.55], [1.49, 0.11, 3.69], [1.49, 6.73, 4.5], [1.49, 3.89, 5.5], [1.5, 1.07, 6.44], [1.51, 7.64, 7.43], [1.5, 4.84, 8.26], [1.46, 1.98, 9.46], [1.42, 8.64, 10.21], [1.49, 5.65, 11.31], [0.01, 2.77, 12.11], [1.46, 0.72, 13.13], [1.51, 3.47, 14.13], [1.49, 6.43, 15.03], [1.5, 9.3, 16.18], [1.49, 2.7, 17.0], [1.49, 5.54, 17.99], [1.5, 8.37, 18.93], [1.49, 1.8, 19.92], [1.49, 4.6, 20.76], [1.49, 7.44, 21.86], [1.49, 0.95, 22.7], [4.47, 2.97, 2.55], [4.47, 0.11, 3.69], [4.48, 6.73, 4.5], [4.48, 3.89, 5.5], [4.47, 1.06, 6.44], [4.47, 7.64, 7.42], [4.46, 4.86, 8.25], [4.44, 2.0, 9.36], [4.53, 8.46, 10.02], [4.49, 5.63, 11.3], [3.05, 2.69, 12.19], [4.53, 0.82, 13.26], [4.45, 3.51, 14.2], [4.48, 6.43, 15.06], [4.47, 9.3, 16.18], [4.48, 2.7, 17.0], [4.47, 5.54, 17.99], [4.47, 8.37, 18.94], [4.47, 1.8, 19.92], [4.47, 4.6, 20.76], [4.47, 7.44, 21.86], [4.47, 0.95, 22.7], [7.46, 2.96, 2.55], [7.46, 0.11, 3.69], [7.46, 6.73, 4.5], [7.46, 3.88, 5.51], [7.46, 1.08, 6.44], [7.45, 7.65, 7.43], [7.46, 4.83, 8.26], [7.5, 1.99, 9.46], [7.52, 8.64, 10.3], [7.46, 5.68, 11.34], [5.89, 2.9, 12.19], [7.46, 0.64, 13.08], [7.46, 3.48, 14.15], [7.46, 6.43, 15.04], [7.46, 9.3, 16.2], [7.46, 2.7, 17.0], [7.46, 5.54, 17.99], [7.46, 8.38, 18.94], [7.46, 1.8, 19.92], [7.46, 4.6, 20.75], [7.46, 7.44, 21.86], [7.46, 0.95, 22.7], [-0.0, 7.75, 2.64], [-0.0, 4.82, 3.63], [0.0, 2.05, 4.54], [0.0, 8.57, 5.56], [0.0, 5.82, 6.39], [0.01, 2.9, 7.44], [-0.01, 0.11, 8.21], [0.0, 6.68, 9.31], [0.01, 4.05, 10.04], [0.06, 7.62, 12.02], [0.01, 5.28, 13.34], [-0.0, 8.42, 14.48], [-0.0, 1.67, 15.14], [0.0, 4.58, 16.1], [0.01, 7.38, 17.04], [0.01, 0.86, 18.05], [0.0, 3.63, 18.88], [0.0, 6.53, 19.9], [0.0, 9.31, 20.81], [0.0, 2.82, 21.81], [0.0, 5.48, 22.53], [2.98, 7.75, 2.64], [2.98, 4.82, 3.63], [2.98, 2.05, 4.54], [2.98, 8.57, 5.55], [2.98, 5.8, 6.38], [2.99, 2.92, 7.4], [2.95, 0.17, 8.33], [2.93, 6.63, 9.38], [2.98, 3.94, 10.06], [3.13, 8.95, 11.8], [2.99, 5.38, 13.3], [2.99, 8.37, 14.43], [2.97, 1.67, 15.17], [2.97, 4.6, 16.11], [2.98, 7.38, 17.04], [2.98, 0.86, 18.05], [2.98, 3.62, 18.88], [2.98, 6.53, 19.9], [2.98, 9.31, 20.81], [2.98, 2.82, 21.81], [2.98, 5.48, 22.53], [5.97, 7.75, 2.64], [5.97, 4.82, 3.63], [5.96, 2.04, 4.54], [5.97, 8.57, 5.56], [5.97, 5.81, 6.38], [5.94, 2.91, 7.42], [6.01, 0.18, 8.29], [6.03, 6.61, 9.31], [5.95, 3.96, 10.02], [5.8, 0.81, 11.03], [5.92, 7.67, 11.93], [5.95, 5.33, 13.35], [5.97, 8.41, 14.48], [6.0, 1.68, 15.18], [5.98, 4.59, 16.12], [5.96, 7.38, 17.05], [5.96, 0.86, 18.05], [5.97, 3.63, 18.88], [5.97, 6.53, 19.9], [5.97, 9.31, 20.81], [5.97, 2.82, 21.81], [5.97, 5.48, 22.53], [0.03, 0.88, 10.91]]}, "notes_on_the_results": {"doubts": ["For S in place of Al, with one Al vacancy, in the perfect crystal: its lowest form has an atom on another element's site, and might come apart. Such forms weren't sought systematically, so other cells may have one that was missed. In r²SCAN, at the relaxations' settings, it lies 0.54 eV under the lowest relaxed form with none, from which its barriers would be that much lower. Its routes don't pass that form, so its barriers assume equilibrium between the forms, and leaving it may take more.", "For S in place of Al, with one Al vacancy, in the perfect crystal: the final single point at its lowest form is magnetic, which lowers it by 0.06 eV in r²SCAN, and it wasn't relaxed in that state.", "In the perfect crystal a lone Al vacancy's lowest form has antisites in r²SCAN. Those weren't sought systematically beside the guest, so the pair may be only metastable, and its values don't compare with that vacancy's."]}, "run_times": ["search for forms and paths on the learned potential PET-MAD, 3 runs (155 atoms): 34 to 2,643 s each on 16 vCPUs (AMD EPYC, Intel Xeon).", "r²SCAN relaxations of forms, paths and saddles in the DFT code, 12 runs (155 atoms): 14 to 324 s each on one H100.", "force constants on the learned potential PET-MAD, from which DFT's optimiser starts, 11 runs (155 atoms): 36 to 323 s each on 8 vCPUs (AMD EPYC, Intel Xeon).", "search for forms and paths on the learned potential PET-MAD, 12 runs (127 to 155 atoms): 2 to 742 s each on 8 vCPUs (AMD EPYC, Intel Xeon).", "r²SCAN single point, with a search for lower electronic states, in the DFT code, 17 runs (127 to 155 atoms): 37 to 76 s each on one H100.", "PBEsol stresses of the perfect crystal, for its lattice, in the DFT code (2 atoms): 5 s on 16 vCPUs (AMD EPYC).", "PBEsol single point, with a search for lower electronic states, in the DFT code, 7 runs (127 to 155 atoms): 18 to 24 s each on one H100.", "RPBE stresses of the perfect crystal, for its lattice, in the DFT code (2 atoms): 5 s on 16 vCPUs (AMD EPYC).", "RPBE single point, with a search for lower electronic states, in the DFT code, 7 runs (127 to 155 atoms): 20 to 26 s each on one H100.", "r²SCAN single point, with a search for lower electronic states, in the DFT code, 2 runs (128 to 156 atoms): 28 to 42 s each on one H200.", "PBEsol single point, with a search for lower electronic states, in the DFT code, 2 runs (128 to 156 atoms): 17 to 23 s each on one H200.", "RPBE single point, with a search for lower electronic states, in the DFT code, 2 runs (128 to 156 atoms): 17 to 27 s each on one H200.", "r²SCAN relaxations of forms, paths and saddles in the DFT code, 5 runs (127 atoms): 215 to 469 s each on 8 vCPUs (AMD EPYC 9755)."]}